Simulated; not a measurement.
{"material": "P2₁/c XeF₄(10-2) on I-42d CuGaSe₂(110)", "family": "junctions of semiconductors and insulators", "design": {"substrate": "CuGaSe2", "film": "XeF4", "fit": 1}, "method": "One abrupt interface between two stoichiometric slabs in vacuum, at 0 K, with the film strained to the substrate. Indices are on the axes of each space group's standard setting. Each crystal was relaxed beforehand in r²SCAN+rVV10 in VASP. The learned potential PET-MAD ranked its faces and endings, and with D3 chose the arrangement, and but for magnetic metals and some other magnets set the film's thinning and inner displacements and each slab's far face, which DFT holds as they are. r²SCAN+rVV10 in our DFT code (PAW, 480 eV, dipole correction) relaxed up to 6 Å on each side of the interface, and the same atoms of each slab alone, for up to three pairs of endings. The values are those of the pair with the highest work of separation less the cost of its two cuts, which is the potential's less what the bare slabs gain in DFT. Band edges are those of the unstrained bulk crystals in HSE06, plus any spin–orbit shift from r²SCAN in VASP, lined up by the atoms' potentials in each slab's middle, and followed to the interface along any field there.", "check_against_measurements": {"summary": "The valence offsets were compared with published measurements on 103 pairs, whatever face was measured, and the conduction offsets on 40, many of them derived from measured gaps. They were 0.91 and 0.93 eV off (root mean square). Half of the valence offsets were within 0.38 eV, but 19 missed by over 1 eV, and the worst by 3.9 eV. Sorted afterwards, those with a face that is said to be made neutral by a partly filled plane, or with a warning of a field, did no better than predicting no change, and those with a gap of over 6 eV were about 1.2 eV off. The work and the dipole are unchecked. About a fifth of the library was added after this comparison: most of its magnets, ordered alloys and semimetals, every crystal of over 24 atoms, and those with Pr, Nd or a noble gas.", "properties": {"valence offset": {"bar": "missed, with a mean error in a change of 0.92 eV, against a bar of 0.35 and 1.76 for predicting no change", "least_change_taken_as_resolved": "0.95 eV"}, "conduction offset": {"bar": "missed, with a mean error in a change of 0.70 eV, against a bar of 0.35 and 1.42 for predicting no change", "least_change_taken_as_resolved": "0.95 eV"}}}, "known_limit": "Our DFT code often warns that a k-mesh, which is shifted off Γ, lacks the crystal's symmetry. For 107 bulk crystals with that warning, the HSE06 gaps were within 0.1 eV of VASP's. Its effect on the slabs is untested.", "warnings": ["Nothing tests how far the two crystals would react in time, or whether this interface could be grown. Other faces, endings or oxygen contents can give very different values."], "caution": "Some of these results are doubtful; see the notes after them.", "substrate": {"formula": "CuGaSe2", "space_group": "I-42d", "lattice_lengths_A": [5.594, 5.594, 11.04], "face": "(110)", "cells_in_the_ending": 1, "outer_planes_before_relaxing": "CuGaSe₂, CuGaSe₂ at 2.0 Å", "on_the_relaxed_bare_face": "each element's outermost atom lies at a depth of 0.0 Å for Se, 0.9 Å for Ga and 0.9 Å for Cu", "hse06_gap_eV": 1.36, "r2scan_rvv10_gap_without_spin_orbit_coupling_eV": 0.59, "spin_orbit_coupling_included": true, "bare_ionisation_energy_eV": 5.6, "bare_electron_affinity_eV": 4.23}, "film": {"formula": "XeF4", "space_group": "P2_1/c", "lattice_lengths_A": [4.811, 5.646, 6.76], "face": "(10-2)", "cells_in_the_ending": 1, "outer_planes_before_relaxing": "F₂, F₂ at 1.4 Å, Xe₂ at 1.9 Å, F₂ at 2.3 Å", "on_the_relaxed_bare_face": "each element's outermost atom lies at a depth of 0.0 Å for F and 1.9 Å for Xe", "note": "The lattice lengths are the unstrained crystal's, and the bare levels the strained film's.", "hse06_gap_eV": 4.65, "r2scan_rvv10_gap_without_spin_orbit_coupling_eV": 3.49, "spin_orbit_coupling_included": true, "bare_ionisation_energy_eV": 9.91, "bare_electron_affinity_eV": 5.27}, "fit": "2 cells of XeF₄(10-2) on 2 of CuGaSe₂(110), with [201] along [1-10], in 87.3 Å² and 216 atoms; the film is strained by −2.2% and −3.3% in the plane and +1.9% along its normal", "values": {"valence_offset_eV": -1.92, "conduction_offset_eV": 1.36, "work_of_separation_J_per_m2": 1.15, "shortest_distance_across_A": 1.77, "interface_dipole_eV": 2.39, "alignment": "straddling (type I), with the lower conduction edge in CuGaSe₂ and the higher valence edge in CuGaSe₂"}, "standard_errors": {}, "definitions": {"valence_offset_eV": "The film's valence edge less the substrate's.", "conduction_offset_eV": "The film's conduction edge less the substrate's.", "work_of_separation_J_per_m2": "The energy to part the interface into two relaxed slabs, with the film still strained.", "shortest_distance_across_A": "The shortest distance between an atom of the substrate and one of the film.", "interface_dipole_eV": "How far joining raises the film's levels against the substrate's, from where a common vacuum level puts them."}, "search": ["the learned potential PET-MAD, with D3's dispersion, relaxed 32 placings, and has a work of separation of 1.16 J/m² for this one", "CuGaSe₂ ends, before relaxing and in one cell of its face, in CuGaSe₂, CuGaSe₂ at 2.0 Å", "XeF₄ ends, before relaxing and in one cell of its face, in F₂, F₂ at 1.4 Å, Xe₂ at 1.9 Å, F₂ at 2.3 Å"], "other_endings": [], "bonding": "shortest distance across 1.77 Å (F–Ga, the film's atom first); contacts within 1.17 times their covalent radii and 0.7 Å of both atoms' shortest: F–Ga 4.6 per nm² at 1.77–1.99 Å, F–Cu 3.4 per nm² at 2.00–2.19 Å", "structure": {"cell_A": [[4.608, 6.431, 0.0], [-8.974, 6.431, 0.0], [0.0, 0.0, 60.48]], "symbols": "Se Cu Ga Se Se Cu Ga Se Se Cu Ga Se Se Cu Ga Se Se Cu Ga Se Se Cu Ga Se Se Cu Ga Se Se Cu Ga Se Se Cu Ga Se Se Cu Ga Se Se Cu Ga Se Se Cu Ga Se Se Cu Ga Se Se Cu Ga Se Se Cu Ga Se Se Cu Ga Se Se Cu Ga Se Se Cu Ga Se Se Cu Ga Se Se Cu Ga Se Se Cu Ga Se Se Cu Ga Se Se Cu Ga Se Se Cu Ga Se F F F F Xe Xe F F F F F F F F Xe Xe F F F F F F F F Xe Xe F F F F F F F F Xe Xe F F F F F F F F Xe Xe F F F F F F F F Xe Xe F F F F F F F F Xe Xe F F F F F F F F Xe Xe F F F F F F F F Xe Xe F F F F F F F F Xe Xe F F F F F F F F Xe Xe F F F F F F F F Xe Xe F F F F", "substrate_atoms": 96, "positions_from_the_learned_potential_A": [[-1.15, 5.7, 8.04], [-3.68, 9.84, 8.65], [-5.9, 6.82, 8.62], [-5.58, 8.9, 7.7], [0.1, 2.42, 10.06], [-6.47, 9.46, 9.84], [-2.25, 6.43, 10.04], [2.31, 5.52, 10.05], [-5.54, 8.83, 11.99], [-5.59, 6.42, 12.0], [-3.25, 9.66, 12.01], [-1.07, 5.65, 12.03], [2.34, 5.64, 13.98], [-2.18, 6.43, 13.99], [2.3, 3.22, 13.99], [0.02, 2.4, 14.01], [-1.07, 5.61, 15.95], [-3.27, 9.65, 15.97], [-5.58, 6.43, 15.97], [-5.54, 8.85, 15.98], [0.04, 2.42, 17.93], [2.3, 3.22, 17.95], [-2.18, 6.43, 17.95], [2.33, 5.61, 17.96], [-5.56, 8.83, 19.91], [-5.58, 6.43, 19.92], [-3.27, 9.65, 19.92], [-1.05, 5.64, 19.94], [2.34, 5.64, 21.89], [-2.18, 6.43, 21.9], [2.3, 3.22, 21.9], [0.02, 2.4, 21.92], [-1.07, 5.61, 23.86], [-3.27, 9.65, 23.88], [-5.58, 6.43, 23.88], [-5.54, 8.85, 23.9], [0.02, 2.4, 25.82], [-6.67, 9.58, 25.87], [-2.19, 6.47, 25.87], [2.32, 5.56, 25.82], [-5.6, 8.79, 27.79], [-5.57, 6.4, 27.96], [-3.33, 9.55, 27.97], [-0.99, 5.63, 27.8], [2.45, 5.71, 29.7], [-4.29, 12.73, 30.07], [2.34, 3.29, 30.0], [0.02, 2.44, 29.8], [-7.94, 5.7, 8.04], [-1.49, 3.41, 8.65], [0.89, 6.82, 8.62], [-3.4, 2.47, 7.7], [-2.09, 8.85, 10.06], [0.32, 9.46, 9.84], [4.54, 6.43, 10.04], [-4.49, 5.52, 10.05], [1.25, 8.83, 11.99], [1.21, 6.42, 12.0], [-1.07, 3.23, 12.01], [-7.86, 5.65, 12.03], [-4.45, 5.64, 13.98], [-0.0, 0.0, 13.99], [0.12, 9.65, 13.99], [-2.16, 8.83, 14.01], [-3.25, 12.05, 15.95], [-1.09, 3.22, 15.97], [1.21, 6.43, 15.97], [-3.36, 2.42, 15.98], [-2.14, 8.85, 17.93], [-4.49, 3.22, 17.95], [-0.0, 0.0, 17.95], [-4.47, 5.61, 17.96], [1.23, 8.83, 19.91], [1.21, 6.43, 19.92], [-1.09, 3.22, 19.92], [-7.84, 5.64, 19.94], [-4.45, 5.64, 21.89], [-0.0, 0.0, 21.9], [-4.49, 3.22, 21.9], [-2.16, 8.83, 21.92], [-3.25, 12.05, 23.86], [-1.09, 3.22, 23.88], [1.21, 6.43, 23.88], [-3.36, 2.42, 23.9], [-2.18, 8.88, 25.87], [0.1, 9.65, 25.85], [-4.37, 12.84, 25.9], [-4.49, 5.62, 25.88], [1.25, 8.82, 27.75], [1.33, 6.41, 27.83], [-1.08, 3.17, 27.87], [-3.26, 12.03, 27.9], [-4.37, 5.68, 29.81], [-2.23, 6.52, 29.62], [-4.49, 3.3, 29.76], [-2.15, 8.89, 29.91], [-6.85, 8.71, 52.78], [2.17, 7.2, 52.77], [1.14, 5.03, 51.38], [-8.53, 7.05, 51.35], [-7.13, 8.37, 50.87], [-2.57, 10.0, 50.87], [-6.38, 5.32, 50.45], [-5.71, 9.69, 50.48], [-4.59, 11.89, 49.16], [-0.14, 3.88, 49.16], [-7.38, 8.01, 48.94], [-2.82, 9.61, 48.94], [-1.02, 1.7, 47.66], [2.63, 3.93, 47.64], [-4.81, 11.53, 47.22], [-4.91, 6.74, 47.22], [-4.29, 8.57, 46.78], [-7.88, 6.26, 46.79], [-7.09, 8.54, 45.65], [2.13, 6.84, 45.64], [-4.97, 11.17, 45.27], [-5.21, 6.45, 45.28], [1.44, 4.5, 44.25], [-0.11, 0.77, 44.23], [-7.36, 8.02, 43.76], [-2.81, 9.61, 43.77], [-2.57, 11.5, 43.28], [-5.62, 8.81, 43.3], [-5.13, 11.28, 42.26], [-0.52, 3.14, 42.26], [-7.62, 7.47, 41.88], [-3.25, 9.18, 41.89], [3.4, 7.23, 40.86], [1.85, 3.5, 40.85], [-5.4, 10.75, 40.38], [-5.46, 5.91, 40.38], [-5.22, 7.8, 39.89], [-3.66, 11.55, 39.91], [-7.78, 7.58, 38.87], [1.44, 5.87, 38.87], [-5.66, 10.21, 38.49], [-5.9, 5.49, 38.5], [0.43, 3.76, 37.45], [4.1, 6.05, 37.48], [-8.01, 7.24, 36.93], [-3.29, 8.8, 36.85], [-2.56, 10.6, 36.35], [-6.52, 8.38, 36.26], [-5.25, 10.76, 35.31], [-0.81, 2.68, 35.17], [-8.38, 6.67, 35.03], [-3.57, 8.43, 34.93], [4.06, 6.72, 32.12], [1.6, 3.6, 31.87], [-6.17, 10.32, 33.63], [-6.55, 5.47, 33.14], [-6.95, 7.42, 33.11], [-3.35, 10.98, 32.02], [-5.21, 9.03, 30.8], [-7.08, 6.69, 30.46], [-2.36, 5.49, 52.78], [-2.32, 10.42, 52.77], [-3.35, 8.24, 51.38], [-4.04, 3.83, 51.35], [-2.64, 5.15, 50.87], [1.91, 6.78, 50.87], [-1.89, 2.11, 50.45], [-1.23, 6.48, 50.48], [-0.1, 8.67, 49.16], [-4.63, 7.1, 49.16], [-2.89, 4.8, 48.94], [1.66, 6.4, 48.94], [-5.51, 4.91, 47.66], [-1.85, 7.15, 47.64], [-0.32, 8.32, 47.22], [-0.42, 3.53, 47.22], [0.19, 5.35, 46.78], [-3.4, 3.05, 46.79], [-2.61, 5.33, 45.65], [-2.36, 10.05, 45.64], [-0.49, 7.95, 45.27], [-0.72, 3.24, 45.28], [-3.04, 7.71, 44.25], [-4.6, 3.98, 44.23], [-2.87, 4.8, 43.76], [1.68, 6.39, 43.77], [1.92, 8.28, 43.28], [-1.13, 5.6, 43.3], [-0.65, 8.06, 42.26], [-5.01, 6.36, 42.26], [-3.14, 4.26, 41.88], [1.24, 5.97, 41.89], [-1.08, 10.45, 40.86], [-2.64, 6.71, 40.85], [-0.91, 7.53, 40.38], [-0.97, 2.69, 40.38], [-0.73, 4.58, 39.89], [0.83, 8.33, 39.91], [-3.3, 4.36, 38.87], [-3.05, 9.09, 38.87], [-1.18, 6.99, 38.49], [-1.41, 2.27, 38.5], [-4.08, 7.05, 37.25], [-0.24, 9.14, 37.35], [-3.43, 4.02, 36.9], [1.07, 5.57, 36.96], [1.73, 7.36, 36.43], [-2.0, 5.3, 36.36], [-0.89, 7.48, 34.9], [-5.15, 6.06, 34.41], [-3.67, 3.61, 34.95], [0.66, 5.11, 35.07], [-1.25, 10.03, 33.35], [-3.01, 6.78, 32.74], [-1.04, 6.85, 33.07], [-0.92, 2.06, 33.21], [-1.46, 4.06, 33.26], [0.94, 6.82, 33.05], [-0.95, 6.0, 31.14], [1.03, 8.92, 31.05]], "relaxed_positions_A": [[-1.15, 5.7, 8.04], [-3.68, 9.84, 8.65], [-5.9, 6.82, 8.62], [-5.58, 8.9, 7.7], [0.1, 2.42, 10.06], [-6.47, 9.46, 9.84], [-2.25, 6.43, 10.04], [2.31, 5.52, 10.05], [-5.54, 8.83, 11.99], [-5.59, 6.42, 12.0], [-3.25, 9.66, 12.01], [-1.07, 5.65, 12.03], [2.34, 5.64, 13.98], [-2.18, 6.43, 13.99], [2.3, 3.22, 13.99], [0.02, 2.4, 14.01], [-1.07, 5.61, 15.95], [-3.27, 9.65, 15.97], [-5.58, 6.43, 15.97], [-5.54, 8.85, 15.98], [0.04, 2.42, 17.93], [2.3, 3.22, 17.95], [-2.18, 6.43, 17.95], [2.33, 5.61, 17.96], [-5.56, 8.83, 19.91], [-5.58, 6.43, 19.92], [-3.27, 9.65, 19.92], [-1.05, 5.64, 19.94], [2.34, 5.64, 21.89], [-2.18, 6.43, 21.9], [2.3, 3.22, 21.9], [0.02, 2.4, 21.92], [-1.07, 5.61, 23.86], [-3.27, 9.65, 23.88], [-5.58, 6.43, 23.88], [-5.54, 8.85, 23.9], [0.07, 2.4, 25.79], [-6.63, 9.61, 25.87], [-2.16, 6.51, 25.87], [2.34, 5.57, 25.84], [-5.59, 8.76, 27.79], [-5.51, 6.33, 27.95], [-3.34, 9.55, 28.0], [-0.91, 5.67, 27.76], [2.68, 5.53, 29.65], [-4.22, 13.04, 30.03], [2.36, 2.7, 30.11], [-0.14, 2.79, 29.88], [-7.94, 5.7, 8.04], [-1.49, 3.41, 8.65], [0.89, 6.82, 8.62], [-3.4, 2.47, 7.7], [-2.09, 8.85, 10.06], [0.32, 9.46, 9.84], [4.54, 6.43, 10.04], [-4.49, 5.52, 10.05], [1.25, 8.83, 11.99], [1.21, 6.42, 12.0], [-1.07, 3.23, 12.01], [-7.86, 5.65, 12.03], [-4.45, 5.64, 13.98], [0.0, 0.0, 13.99], [0.12, 9.65, 13.99], [-2.16, 8.83, 14.01], [-3.25, 12.05, 15.95], [-1.09, 3.22, 15.97], [1.21, 6.43, 15.97], [-3.36, 2.42, 15.98], [-2.14, 8.85, 17.93], [-4.49, 3.22, 17.95], [0.0, 0.0, 17.95], [-4.47, 5.61, 17.96], [1.23, 8.83, 19.91], [1.21, 6.43, 19.92], [-1.09, 3.22, 19.92], [-7.84, 5.64, 19.94], [-4.45, 5.64, 21.89], [0.0, 0.0, 21.9], [-4.49, 3.22, 21.9], [-2.16, 8.83, 21.92], [-3.25, 12.05, 23.86], [-1.09, 3.22, 23.88], [1.21, 6.43, 23.88], [-3.36, 2.42, 23.9], [-2.18, 8.92, 25.87], [0.1, 9.66, 25.84], [-4.34, 12.84, 25.92], [-4.47, 5.62, 25.88], [1.29, 8.78, 27.69], [1.47, 6.38, 27.94], [-1.05, 3.2, 27.8], [-3.25, 12.05, 27.96], [-4.3, 5.52, 29.79], [-2.24, 6.51, 29.52], [-4.45, 3.16, 29.72], [-2.11, 8.82, 29.89], [-6.78, 8.67, 52.75], [2.24, 7.16, 52.74], [1.21, 4.99, 51.36], [-8.46, 7.01, 51.32], [-7.06, 8.33, 50.84], [-2.5, 9.96, 50.84], [-6.31, 5.28, 50.42], [-5.64, 9.65, 50.45], [-4.52, 11.85, 49.13], [-0.07, 3.84, 49.13], [-7.31, 7.97, 48.91], [-2.75, 9.57, 48.91], [-0.95, 1.66, 47.63], [2.7, 3.89, 47.61], [-4.74, 11.49, 47.19], [-4.84, 6.7, 47.2], [-4.22, 8.53, 46.75], [-7.81, 6.22, 46.77], [-7.02, 8.5, 45.62], [2.2, 6.8, 45.62], [-4.9, 11.13, 45.24], [-5.13, 6.41, 45.25], [1.51, 4.46, 44.23], [-0.04, 0.73, 44.21], [-7.28, 7.98, 43.74], [-2.73, 9.57, 43.74], [-2.5, 11.45, 43.25], [-5.55, 8.77, 43.27], [-5.06, 11.24, 42.23], [-0.45, 3.1, 42.23], [-7.55, 7.43, 41.85], [-3.18, 9.14, 41.86], [3.47, 7.19, 40.84], [1.92, 3.46, 40.82], [-5.33, 10.71, 40.35], [-5.38, 5.87, 40.35], [-5.15, 7.76, 39.86], [-3.59, 11.51, 39.88], [-7.71, 7.54, 38.85], [1.51, 5.83, 38.84], [-5.59, 10.17, 38.47], [-5.83, 5.45, 38.48], [0.62, 3.63, 37.57], [4.14, 6.04, 37.38], [-7.95, 7.2, 36.92], [-3.3, 8.73, 36.92], [-2.63, 10.52, 36.43], [-6.43, 8.34, 36.36], [-5.04, 10.76, 35.22], [-0.97, 2.47, 35.39], [-8.17, 6.69, 35.03], [-3.68, 8.34, 35.03], [4.34, 6.61, 32.02], [1.8, 3.3, 31.92], [-5.94, 10.21, 33.58], [-6.18, 5.27, 33.33], [-6.21, 7.2, 32.99], [-2.42, 11.35, 31.58], [-4.95, 9.16, 30.76], [-6.98, 7.29, 30.38], [-2.29, 5.45, 52.75], [-2.25, 10.38, 52.74], [-3.28, 8.2, 51.36], [-3.97, 3.79, 51.32], [-2.57, 5.11, 50.84], [1.98, 6.74, 50.84], [-1.82, 2.07, 50.42], [-1.16, 6.44, 50.45], [-0.03, 8.63, 49.13], [-4.56, 7.06, 49.13], [-2.82, 4.76, 48.91], [1.73, 6.36, 48.91], [-5.44, 4.87, 47.63], [-1.78, 7.11, 47.61], [-0.25, 8.28, 47.19], [-0.35, 3.49, 47.2], [0.26, 5.31, 46.75], [-3.33, 3.01, 46.77], [-2.54, 5.29, 45.62], [-2.29, 10.01, 45.62], [-0.41, 7.91, 45.24], [-0.65, 3.2, 45.25], [-2.97, 7.67, 44.23], [-4.53, 3.94, 44.21], [-2.8, 4.76, 43.74], [1.75, 6.35, 43.74], [1.99, 8.24, 43.25], [-1.06, 5.56, 43.27], [-0.58, 8.02, 42.23], [-4.94, 6.32, 42.23], [-3.06, 4.22, 41.85], [1.31, 5.93, 41.86], [-1.01, 10.41, 40.84], [-2.57, 6.67, 40.82], [-0.84, 7.49, 40.35], [-0.9, 2.65, 40.35], [-0.66, 4.54, 39.86], [0.9, 8.29, 39.88], [-3.23, 4.32, 38.85], [-2.98, 9.05, 38.84], [-1.11, 6.95, 38.47], [-1.34, 2.23, 38.48], [-3.96, 6.94, 37.36], [-0.29, 9.18, 37.41], [-3.39, 3.89, 36.91], [1.09, 5.43, 36.98], [1.6, 7.23, 36.41], [-1.91, 5.09, 36.4], [-0.9, 7.35, 34.9], [-5.38, 5.68, 35.07], [-3.74, 3.4, 35.05], [0.66, 4.95, 35.12], [-1.55, 9.76, 33.6], [-2.84, 6.67, 32.98], [-0.89, 6.66, 33.09], [-0.94, 1.95, 33.18], [-1.59, 3.86, 33.48], [1.06, 6.59, 33.0], [-0.92, 5.95, 31.17], [0.92, 8.74, 31.07]], "largest_force_eV_per_A": 0.162}, "notes_on_the_results": {"warnings": ["The joined cell has next to no gap in r²SCAN, so the offsets depend on how the states there are filled.", "The joined cell has rearranged, moving an atom of F in XeF₄ by 3.1 Å, and another search could end elsewhere.", "The crystals have begun to react or mix, and the values include that. These atoms have lost at least half of their shortest bonds to their own crystal, and are bonded to the other: 3 F of XeF₄ (from Xe to Ga).", "Alone, the slab of XeF₄ has rearranged, moving an atom of F by 1.3 Å. Its bare levels are that slab's, and the work is measured against it."]}, "run_times": ["structure search with the learned potential PET-MAD and D3 (216 atoms): 803 s on 16 vCPUs (AMD EPYC).", "r²SCAN+rVV10 potentials and edges of a bulk crystal in our DFT code, 2 runs (8 to 10 atoms): 7 to 11 s each on 16 vCPUs (AMD EPYC).", "HSE06 band edges of a bulk crystal in our DFT code, 2 runs (8 to 10 atoms): 10 to 14 s each on 16 vCPUs (AMD EPYC).", "r²SCAN+rVV10 relaxation of a slab in our DFT code, 5 runs (96 to 216 atoms): 285 to 3,121 s each on 16 vCPUs (AMD EPYC, Intel Xeon).", "r²SCAN+rVV10 single point of a slab in our DFT code, 3 runs (96 to 216 atoms): 88 to 684 s each on 16 vCPUs (AMD EPYC, Intel Xeon)."]}